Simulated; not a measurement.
{"formula": "Sc3IrGe3", "space_group": "Pnma", "property": "Bader charges", "method": {"name": "r²SCAN, with Bader's analysis of the density", "program": "our DFT code", "known_error": "In our tests on over 100 crystals, our DFT code's and VASP's mean charges of an element differed by 0.01 e in the median, and by about 0.3 e at most, in perchlorates, where our DFT code's match a calculation with all the electrons."}, "notes": ["Sites are numbered by element in the order of the structure's list, and are given only where an element's atoms differ by 0.05 e or more.", "A Bader charge is not an oxidation state: in a salt it's usually smaller, and in an alloy it also counts how the atoms share the space.", "Our own script averages the atoms' charges, and gives any maximum of the density on a bond between two like atoms of a non-metal or metalloid to those atoms.", "Electrons between the atoms, as in an electride, count as an atom's unless the density has a maximum there.", "The values leave out spin–orbit coupling."], "structure": {"cell": {"a": 11.85, "b": 4.094, "c": 10.397}, "sites": [["Sc", "4c", 0.0168, 0.25, 0.1226], ["Sc", "4c", 0.103, 0.25, 0.4195], ["Sc", "4c", 0.2981, 0.25, 0.1596], ["Ir", "4c", 0.1679, 0.25, 0.8885], ["Ge", "4c", 0.0477, 0.25, 0.6834], ["Ge", "4c", 0.3201, 0.25, 0.5147], ["Ge", "4c", 0.3402, 0.25, 0.755]], "relaxed_in": "r²SCAN", "starting_structure": "a guess, made by putting other elements into another crystal's structure, and relaxing or resizing it with learned potentials"}, "values": {"mean_charges_e": {"Sc": 1.52, "Ir": -1.56, "Ge": -1.0}, "charges_of_unlike_sites_e": {"Sc1": 1.56, "Sc2": 1.47, "Sc3": 1.53, "Ge1": -1.34, "Ge2": -0.65, "Ge3": -1.0}, "mean_basin_volumes_Å3": {"Sc": 11.7, "Ir": 25.1, "Ge": 21.9}}, "ground_state": {"method": "r²SCAN", "program": "our DFT code", "energy_above_hull_meV_per_atom": 20, "magnetic_order": "none"}, "run_times": {"this_property": ["Our DFT code, r²SCAN single point with Bader charges (28 atoms, 192 k-points): 82 s on 16 vCPUs (Intel Xeon)."]}}